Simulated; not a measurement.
{"material": "P6₃/mmc Hf(0001) on P6₃/mmc Sc₂O₂S(0001)", "family": "metals on semiconductors and insulators", "design": {"substrate": "Sc2O2S", "film": "Hf", "fit": 1}, "method": "One abrupt interface between two stoichiometric slabs in vacuum, at 0 K, with the film strained to the substrate. Indices are on the axes of each space group's standard setting. Each crystal was relaxed beforehand in r²SCAN+rVV10 in VASP. The learned potential PET-MAD ranked its faces and endings, and with D3 chose the arrangement, and but for magnetic metals and some other magnets set the film's thinning and inner displacements and each slab's far face, which DFT holds as they are. r²SCAN+rVV10 in our DFT code (PAW, 480 eV, dipole correction) relaxed up to 6 Å on each side of the interface, and the same atoms of each slab alone, for up to three pairs of endings. The values are those of the pair with the highest work of separation less the cost of its two cuts, which is the potential's less what the bare slabs gain in DFT. Band edges are those of the unstrained bulk crystals in HSE06, plus any spin–orbit shift from r²SCAN in VASP, lined up by the atoms' potentials in each slab's middle, and followed to the interface along any field there.", "check_against_measurements": {"summary": "The barriers were compared with published measurements on 249 pairs, whatever face was measured and with a pair's two barriers related by its measured gap, and were 0.45 eV off for electrons and 0.53 for holes (root mean square), with the largest misses on wide gaps. Their differences between two substrates under one metal beat predicting none, though for electrons only narrowly without the gaps of over 5 eV, but those between two metals on one substrate didn't: they were 0.44 eV off against 0.38, though 70% of those measured at 0.2 eV or more had the right sign. The works were compared with those of 62 pairs, mostly from liquid drops on ceramics or glass and then raised by 28% (the median by which the solid metals' calculated surface energies exceed their liquids' measured surface tensions), and were 0.76 J/m² too high on average, most of all on nitrides, SiC and diamond, and their differences were worse than predicting none (1.04 against 0.54 J/m²). The dipole is unchecked. Where two metals' barriers were calculated to differ by 0.65 eV or more, the measured difference was typically a third of that, so a ranking of metals is the calculation's, and may not hold in real contacts. The 25 electron barriers that were calculated at 0.6 eV or less, with 1.5 eV or more for holes, were 0.5 eV too low on average. About a fifth of the library was added after this comparison: most of its magnets, ordered alloys and semimetals, every crystal of over 24 atoms, and those with Pr, Nd or a noble gas. Eleven electron barriers with those metals, seven of them Cr's, were then 0.77 eV off, or 0.43 without Cr on BN, which was 2.2 eV too low. Three more were stopped unfinished.", "properties": {"electron barrier": {"bar": "missed, with an error in a change of substrate of 0.63 eV, against a bar of 0.40 and 1.31 for predicting no change", "least_change_taken_as_resolved": "0.65 eV"}, "hole barrier": {"bar": "missed, with an error in a change of substrate of 0.80 eV, against a bar of 0.40 and 1.71 for predicting no change", "least_change_taken_as_resolved": "0.8 eV"}}, "failed": {"a barrier's change between two metals on one substrate": "an error of 0.44 eV, against a bar of 0.40 and 0.38 for predicting no change", "work of separation": "an error in a change of 1.04 J/m², against a bar of 0.45 and 0.54 for predicting no change"}}, "known_limit": "Against measurements of liquid metals on crystals with a gap, this method's works of separation did worse than predicting no change. They are those of ideal, clean faces, and can be many times the measured ones, above all on diamond, SiC and nitrides.", "warnings": ["Nothing tests how far the two crystals would react in time, or whether this interface could be grown. Other faces, endings or oxygen contents can give very different values."], "caution": "Some of these results are doubtful; see the notes after them.", "substrate": {"formula": "Sc2O2S", "space_group": "P6_3/mmc", "lattice_lengths_A": [3.527, 3.527, 12.538], "face": "(0001)", "cells_in_the_ending": 1, "outer_planes_before_relaxing": "O, Sc at 0.5 Å, S at 2.3 Å", "on_the_relaxed_bare_face": "each element's outermost atom lies at a depth of 0.0 Å for O, 0.6 Å for Sc and 2.4 Å for S", "hse06_gap_eV": 3.24, "r2scan_rvv10_gap_without_spin_orbit_coupling_eV": 2.39, "spin_orbit_coupling_included": false, "bare_ionisation_energy_eV": 6.01, "bare_electron_affinity_eV": 2.77}, "film": {"formula": "Hf", "space_group": "P6_3/mmc", "lattice_lengths_A": [3.183, 3.183, 5.022], "face": "(0001)", "cells_in_the_ending": 1, "outer_planes_before_relaxing": "Hf, Hf at 2.5 Å", "note": "The lattice lengths are the unstrained crystal's, and the bare levels the strained film's.", "bare_work_function_eV": 4.76}, "fit": "4 cells of Hf(0001) on 3 of Sc₂O₂S(0001), with [2-1-10] along [1-100], in 32.3 Å² and 65 atoms; the film is strained by −4.0% and −4.0% in the plane and +1.6% along its normal", "values": {"electron_barrier_eV": 0.42, "hole_barrier_eV": 2.83, "work_of_separation_J_per_m2": 1.79, "shortest_distance_across_A": 2.14, "interface_dipole_eV": 1.58}, "standard_errors": {"electron_barrier_eV": 0.2, "hole_barrier_eV": 0.2, "interface_dipole_eV": 0.2}, "definitions": {"electron_barrier_eV": "The substrate's conduction edge less the Fermi level.", "hole_barrier_eV": "The Fermi level less the substrate's valence edge.", "work_of_separation_J_per_m2": "The energy to part the interface into two relaxed slabs, with the film still strained.", "shortest_distance_across_A": "The shortest distance between an atom of the substrate and one of the film.", "interface_dipole_eV": "How far joining raises the film's levels against the substrate's, from where a common vacuum level puts them.", "standard_errors": "Rough allowances for tied endings, a field in a slab, charge in r²SCAN's bands or a semimetal's gap on the k-mesh. They aren't statistical, and leave out the method's own error."}, "search": ["the learned potential PET-MAD, with D3's dispersion, relaxed 32 placings, and has a work of separation of 2.21 J/m² for this one", "Sc₂O₂S ends, before relaxing and in one cell of its face, in O, Sc at 0.5 Å, S at 2.3 Å", "Hf ends, before relaxing and in one cell of its face, in Hf, Hf at 2.5 Å"], "other_endings": [], "bonding": "shortest distance across 2.14 Å (Hf–O, the film's atom first); contacts within 1.17 times their covalent radii and 0.7 Å of both atoms' shortest: Hf–O 21.7 per nm² at 2.14–2.47 Å, Hf–Sc 9.3 per nm² at 2.88 Å", "structure": {"cell_A": [[0.0, 6.11, 0.0], [-5.291, -3.055, 0.0], [0.0, 0.0, 43.2]], "symbols": "O Sc S Sc O O Sc S Sc O O Sc S Sc O O Sc S Sc O O Sc S Sc O O Sc S Sc O O Sc S Sc O O Sc S Sc O O Sc S Sc O Hf Hf Hf Hf Hf Hf Hf Hf Hf Hf Hf Hf Hf Hf Hf Hf Hf Hf Hf Hf", "substrate_atoms": 45, "positions_from_the_learned_potential_A": [[-3.53, 2.04, 6.9], [-1.77, 1.02, 7.48], [-3.53, -0.0, 9.26], [-1.77, 1.02, 11.05], [-3.53, 2.04, 11.57], [-1.76, 1.02, 13.2], [-3.53, 2.04, 13.72], [-3.53, 0.0, 15.51], [-3.53, 2.04, 17.31], [-1.76, 1.02, 17.83], [-3.53, 2.04, 19.49], [-1.77, 1.02, 19.93], [-3.57, 0.03, 21.8], [-1.75, 0.96, 23.45], [-3.52, 2.04, 24.54], [-0.0, 2.04, 6.9], [-3.53, -2.04, 7.48], [-0.0, -0.0, 9.26], [-3.53, -2.04, 11.05], [-0.0, 2.04, 11.57], [-3.53, -2.04, 13.2], [-0.0, 2.04, 13.72], [0.0, 0.0, 15.51], [-0.0, 2.04, 17.31], [-3.53, -2.04, 17.83], [-0.0, 2.04, 19.49], [-3.53, -2.04, 19.93], [-5.25, 3.08, 21.8], [-3.49, -2.0, 23.45], [-0.0, 2.04, 24.47], [-1.77, -1.02, 6.9], [-0.0, 4.07, 7.48], [-1.77, 3.05, 9.26], [-0.0, 4.07, 11.05], [-1.77, -1.02, 11.57], [-0.0, 4.07, 13.2], [-1.76, 5.09, 13.72], [-1.76, 3.05, 15.51], [-1.76, 5.09, 17.31], [-0.0, 4.07, 17.83], [-1.76, -1.02, 19.51], [-5.29, 1.02, 19.93], [-1.77, 3.0, 21.8], [-0.06, 4.09, 23.45], [-1.76, 5.08, 23.94], [-1.77, 5.08, 36.3], [-2.65, 0.51, 33.82], [-1.76, -1.01, 31.22], [-2.62, 0.55, 28.64], [-1.76, -1.01, 26.06], [-1.77, 2.03, 36.3], [-2.65, 3.56, 33.82], [-1.76, 2.04, 31.22], [-2.69, 3.58, 28.64], [-1.76, 2.15, 26.11], [-4.42, 3.55, 36.3], [-0.0, 2.04, 33.82], [-4.41, -2.54, 31.22], [-0.0, 2.04, 28.63], [-4.5, -2.6, 26.11], [-4.42, 0.5, 36.3], [-0.0, 5.09, 33.82], [-4.41, 0.52, 31.22], [-5.28, 2.0, 28.64], [-4.31, 0.45, 26.11]], "relaxed_positions_A": [[-3.53, 2.04, 6.9], [-1.77, 1.02, 7.48], [-3.53, -0.0, 9.26], [-1.77, 1.02, 11.05], [-3.53, 2.04, 11.57], [-1.76, 1.02, 13.2], [-3.53, 2.04, 13.72], [-3.53, 0.0, 15.51], [-3.53, 2.04, 17.31], [-1.76, 1.02, 17.83], [-3.53, 2.04, 19.45], [-1.76, 1.02, 19.97], [-3.56, 0.03, 21.78], [-1.75, 0.98, 23.49], [-3.53, 2.03, 24.52], [-0.0, 2.04, 6.9], [-3.53, -2.04, 7.48], [-0.0, -0.0, 9.26], [-3.53, -2.04, 11.05], [-0.0, 2.04, 11.57], [-3.53, -2.04, 13.2], [0.0, 2.04, 13.72], [0.0, 0.0, 15.51], [0.0, 2.04, 17.31], [-3.53, -2.04, 17.83], [-0.0, 2.04, 19.46], [-3.53, -2.04, 19.97], [-5.25, 3.07, 21.78], [-3.5, -2.01, 23.49], [0.0, 2.04, 24.41], [-1.77, -1.02, 6.9], [-0.0, 4.07, 7.48], [-1.77, 3.05, 9.26], [-0.0, 4.07, 11.05], [-1.77, -1.02, 11.57], [0.0, 4.07, 13.2], [-1.76, 5.09, 13.72], [-1.76, 3.05, 15.51], [-1.76, 5.09, 17.31], [0.0, 4.07, 17.83], [-1.76, -1.02, 19.47], [-5.29, 1.02, 19.97], [-1.77, 3.01, 21.78], [-0.04, 4.08, 23.49], [-1.76, 5.1, 23.93], [-1.78, 5.06, 36.35], [-2.65, 0.49, 33.87], [-1.77, -1.03, 31.28], [-2.63, 0.53, 28.65], [-1.76, -1.02, 26.07], [-1.78, 2.01, 36.35], [-2.65, 3.55, 33.87], [-1.77, 2.03, 31.28], [-2.66, 3.57, 28.66], [-1.76, 2.11, 26.13], [-4.42, 3.54, 36.35], [-0.01, 2.02, 33.87], [-4.41, -2.55, 31.28], [0.0, 2.04, 28.65], [-4.47, -2.57, 26.14], [-4.42, 0.48, 36.35], [-0.01, 5.08, 33.87], [-4.41, 0.5, 31.28], [-5.29, 2.02, 28.66], [-4.35, 0.48, 26.14]], "largest_force_eV_per_A": 0.048}, "notes_on_the_results": {"warnings": ["The Fermi level has reached r²SCAN's own conduction band, whose carriers hold it back, so the barriers are less sure. The edges are read just behind the relaxed atoms."]}, "run_times": ["structure search with the learned potential PET-MAD and D3 (65 atoms): 72 s on 16 vCPUs (Intel Xeon).", "r²SCAN+rVV10 potentials and edges of a bulk crystal in our DFT code (10 atoms): 7 s on 16 vCPUs (Intel Xeon).", "HSE06 band edges of a bulk crystal in our DFT code (10 atoms): 10 s on 16 vCPUs (AMD EPYC).", "r²SCAN+rVV10 relaxation of a slab in our DFT code, 3 runs (20 to 65 atoms): 33 to 247 s each on 16 vCPUs (AMD EPYC, Intel Xeon).", "r²SCAN+rVV10 single point of a slab in our DFT code, 3 runs (20 to 65 atoms): 40 to 218 s each on 16 vCPUs (AMD EPYC)."]}